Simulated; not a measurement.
{"reaction": "TiBr4 + Si2H6 → Ti(SiH3)Br3 + SiH3Br", "what": "Silylation in the gas: Br on Ti changes places with SiH3 on the Si of Si2H6.", "about": "One reaction of two uncharged molecules in the gas. The first is a precursor for atomic layer or chemical vapour deposition, a fragment of one or the product of its earlier exchanges, and the other a co-reactant, etchant, by-product or radical that it may meet. Such reactions run where doses overlap, and are only analogues of those on a surface. The reaction was listed by rule, so the same pair may react faster in another way, and its molecules may never have been made. Each is taken as a monomer, though some, such as BH3 and many of Al's, dimerise. Formulas show which atoms are joined, and no multiple bonds.", "method": {"program": "PySCF 2.15.1, in Gaussian basis sets with density fitting. Elements beyond Kr have scalar-relativistic core potentials, and lighter ones no relativity.", "search": "The learned potential OrbMol-v2 searched each molecule's shapes, conformers and spins. It sought the path from random guesses with the bonds half made, and by drawing the free molecules together, and followed each saddle down on both sides. Isomers of one complex are taken to interconvert freely.", "structures": "The lowest few forms of each molecule and the lowest path's saddles were relaxed in ωB97X-D3(BJ), in def2-TZVP with def2-SVP on C and H. So were that path's intermediates, and the reactants' complex and the deepest one where the potential binds them by over 34 kJ/mol, in one whole spin. That functional also gave the harmonic vibrations (by finite differences), the dipoles, the Mayer bond orders and the Hirshfeld charges, whose free atoms are spherical, spin-restricted Hartree–Fock ones.", "energies": "Single points on those structures in def2-TZVPD, with no counterpoise correction. ωB97M-V is the main method, and each molecule has the spin that is lowest in it. Open shells are unrestricted, and so is a singlet saddle, pair's complex or molecule with a partly filled d shell, where ωB97X-D3(BJ) finds that lower. Those states were tested for stability only in that functional, from which the others start. The d⁰ molecules of Cr, Ru and Os were tested too, unless a doubt says otherwise, but are taken as open shells only where all four functionals prefer that by 8 kJ/mol or more, since exact exchange favours it. Other singlet molecules are restricted and untested. r²SCAN has no exact exchange, and usually puts barriers too low. Spin–orbit coupling is left out, but for the levels of free O, OH and halogen atoms, which are from separate first-order PBE0 runs in our DFT code.", "CCSD(T)": "On restricted Hartree–Fock orbitals with a frozen core, in def2-TZVPP, plus MP2's change on going to def2-QZVPP. It isn't extrapolated to a complete basis. Transition metals' outer s and p shells, and the d shells of Ga to Br and In to I, are correlated in these valence bases with no counterpoise correction, which overbinds their saddles and complexes (by up to 26 kJ/mol, or 39%, in a few tests in MP2).", "thermal_terms": "Ideal gases at 1 bar, of rigid rotors with unscaled harmonic vibrations, each in one conformer. The entropy of modes under about 100 cm⁻¹ is damped by Grimme's formula. All the methods share these terms.", "rates": "Transition-state theory from the free reactants over each saddle, with Eckart's tunnelling. That is in series with their meeting, as hard spheres 5 Å across, and with the products' parting, by detailed balance with such a meeting (or for a single product, with its falling apart at kT/h). They're forward rates, in the limit of high pressure, with any complex in a steady state. An error of 10 kJ/mol changes one eightfold at 300 °C. The shared entropies' error can be tenfold too, and isn't in the spread."}, "known_errors": ["Against measurements on small molecules, ωB97M-V missed three of our five marks. Its reaction enthalpies are off by 7 kJ/mol on average (8%) in 27 cases with no transition metal, which passed, and by 20 (24%) in 14 with one, which missed. Its 16 rates of abstraction are off threefold on average, which passed. Its 12 other rates are off twentyfold, and their changes between like cases by 106%, which missed. The worst are its only two of transition metals: Ti(NMe2)4 with NH3 is ten million times too slow, for no known reason, and Fe(CO)4 with H2, which changes spin, 20,000 times too fast. Its 20 activation energies are off by 7 kJ/mol (42%), which missed. In that order CCSD(T), which lacks that Ti case, is off by 6%, 16%, elevenfold, eightfold and 21%. Four more cases have no calculated rate. Nearly all the rates are of silanes and germanes, and none is of Mo, W, Ru, Rh or Ir, nor of an exchange between centres, a silylation, an addition to an oxo or a transfer of O.", "In 47 random cases with a rate, most of them small, a separate search from other random starts gave one over ten times higher in 1 (2%), by 300,000 times, and over ten times lower in 2.", "DFT refines only the potential's lowest saddle for a stage, unless that fails. "], "molecules": {"TiBr4": {"spin": "singlet", "reacting_bonds": ["Ti–Br 2.30 Å, order 1.24"], "dipole_D": 0.0, "symmetry_number": 12}, "Si2H6": {"spin": "singlet", "reacting_bonds": ["Si–Si 2.33 Å, order 0.95"], "charges_e": ["Si +0.20"], "dipole_D": 0.0, "symmetry_number": 6}, "Ti(SiH3)Br3": {"spin": "singlet", "reacting_bonds": ["Ti–Si 2.50 Å, order 0.96"], "dipole_D": 0.12, "symmetry_number": 3}, "SiH3Br": {"spin": "singlet", "reacting_bonds": ["Si–Br 2.21 Å, order 1.13"], "charges_e": ["Si +0.31"], "dipole_D": 1.37, "symmetry_number": 3}}, "reaction_enthalpy_at_298_K_kJ_mol": {"ωB97M-V": 55.3, "PW6B95-D3(BJ)": 73.0, "PBE0-D3(BJ)": 76.8, "r²SCAN-D4": 91.8, "CCSD(T)": 75.3, "range": "36.5 kJ/mol, 49% of their mean size", "signs": "agree"}, "of_which_zero_point_kJ_mol": 1.3, "reaction_entropy_at_298_K_J_mol_K": 18.4, "ωB97M-V_reaction_free_energy_at_1_bar_kJ_mol": {"100 °C": 48.7, "200 °C": 47.2, "300 °C": 45.7, "400 °C": 44.3}, "paths": [{"whole_spin": "singlet", "tries": 192, "path": "The lowest found. A lower one may exist.", "stages": [{"saddle_between": "the reactants' complex and the products' complex, by descents in DFT", "imaginary_mode_cm-1": "210i", "enthalpy_over_the_free_reactants_at_298_K_kJ_mol": {"ωB97M-V": 157.7, "PW6B95-D3(BJ)": 135.4, "PBE0-D3(BJ)": 145.0, "r²SCAN-D4": 166.1, "CCSD(T)": 166.7, "range": "31.3 kJ/mol, 20% of their mean size", "signs": "agree"}, "of_which_zero_point_kJ_mol": 6.6, "entropy_at_298_K_J_mol_K": -166.2, "parting": ["Ti–Br 2.57 Å, order 0.66", "Si–Si 2.73 Å, order 0.35"], "forming": ["Ti–Si 2.52 Å, order 0.77", "Si–Br 2.45 Å, order 0.67"], "other_bonds_between_the_two": ["Ti–H 2.15 Å, order 0.20", "Ti–Si 2.90 Å, order 0.26"], "charge_on_the_first_reactants_atoms_e": -0.09, "structure_Å": "Ti 0.00 0.00 0.00; Br -0.27 -0.99 2.12; Br -0.97 0.98 -2.16; Br 0.62 -1.91 -1.22; Br 1.84 1.43 0.12; Si -2.19 1.02 0.71; H -2.90 0.64 1.94; H -2.96 2.05 -0.04; H -0.85 1.70 1.00; Si -2.46 -0.77 -1.33; H -3.74 -0.02 -1.19; H -2.38 -1.85 -0.32; H -2.39 -1.44 -2.65"}]}], "rates": {"°C": [100, 200, 300, 400], "log10_rate_constant_cm3_per_molecule_and_s": {"ωB97M-V": [-37.2, -32.3, -29.1, -26.8], "PW6B95-D3(BJ)": [-34.0, -29.8, -27.1, -25.1], "PBE0-D3(BJ)": [-35.4, -30.9, -27.9, -25.8], "r²SCAN-D4": [-38.3, -33.2, -29.9, -27.5], "CCSD(T)": [-38.4, -33.3, -29.9, -27.5], "range": [4.4, 3.5, 2.8, 2.4]}, "ωB97M-V_log10_chance_per_collision": [-27.6, -22.8, -19.7, -17.4], "ωB97M-V_limited_at_300_°C_by": "a saddle", "ωB97M-V_tunnelling_factor_at_the_highest_saddle": [1.0, 1.0, 1.0, 1.0]}, "run_times": ["search over shapes, conformers and spins, with the learned potential OrbMol-v2, 4 runs (5 to 8 atoms): 15 to 24 s each on 4 vCPUs (AMD EPYC, Intel Xeon).", "ωB97X-D3(BJ) relaxations and vibrations, and single points in four functionals, in PySCF, 2 runs (5 to 8 atoms): 490 to 581 s each on 8 vCPUs (AMD EPYC).", "ωB97X-D3(BJ) relaxations and vibrations, and single points in four functionals, in PySCF, 2 runs (5 to 8 atoms): 60 s each on 4 vCPUs (AMD EPYC).", "search for a reaction's path, with the learned potential OrbMol-v2, 2 runs (13 atoms): 250 to 529 s each on 16 vCPUs (AMD EPYC).", "ωB97X-D3(BJ) saddle search and vibrations, and single points in four functionals, in PySCF (13 atoms): 4,153 s on 16 vCPUs (AMD EPYC).", "CCSD(T) in a triple-zeta basis, and MP2 in that and a quadruple-zeta one, in PySCF (13 atoms): 8,309 s on 32 vCPUs (AMD EPYC).", "CCSD(T) in a triple-zeta basis, and MP2 in that and a quadruple-zeta one, in PySCF, 2 runs (5 to 8 atoms): 996 to 1,551 s each on 16 vCPUs (AMD EPYC, Intel Xeon).", "CCSD(T) in a triple-zeta basis, and MP2 in that and a quadruple-zeta one, in PySCF, 2 runs (5 to 8 atoms): 31 to 59 s each on 4 vCPUs (AMD EPYC)."]}